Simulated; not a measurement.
{"formula": "Ba3Rh2RuO9", "space_group": "R3m", "property": "lattice thermal conductivity", "of": {"temperature_K": 300}, "method": {"name": "harmonic phonons by finite displacements in r²SCAN", "program": "Our DFT code for the forces and phonopy 4.13 for the interpolation, with our own scripts for the force constants and sums", "known_error": "In our tests of r²SCAN, 11 of 136 crystals with a measured structure had an imaginary mode, and in 7 crystals whose lowest mode was at 20i to 73i cm⁻¹, VASP's lay within 9 cm⁻¹ of it."}, "notes": ["The electrons are smeared by 0.15 eV, which weakens any anomaly that comes from the Fermi surface.", "The k-points can move a metal's low modes far: in our tests a denser mesh raised one by half in one metal, and made a large imaginary one real in another.", "The spectrum is that of this magnetic state, and weak moments that the real metal lacks could hide an instability.", "Wavevectors q are in the reciprocal axes of the conventional cell.", "The remaining notes are on the crystal's structure and ground state.", "r²SCAN can choose the wrong magnetic order, or give one to a crystal that really has none."], "caution": "The crystal's structure or ground state is in some doubt; see the notes after the results.", "values": {"conductivity_W_per_m_K": null}, "structure": {"cell": {"a": 5.762, "c": 21.682}, "sites": [["Ba", "3a", 0, 0, 0], ["Ba", "3a", 0, 0, 0.2146], ["Ba", "3a", 0, 0, 0.4362], ["Rh", "3a", 0, 0, 0.7189], ["Rh", "3a", 0, 0, 0.835], ["Ru", "3a", 0, 0, 0.6018], ["O", "9b", 0.1567, 0.8433, 0.7776], ["O", "9b", 0.1636, 0.8364, 0.5535], ["O", "9b", 0.1779, 0.8221, 0.3258]], "relaxed_in": "r²SCAN", "starting_structure": "a guess, made by putting other elements into another crystal's structure, and relaxing or resizing it with learned potentials"}, "ground_state": {"method": "r²SCAN", "program": "our DFT code", "energy_above_hull_meV_per_atom": 0, "magnetic_order": "ferromagnetic", "kind_of_order_is_decided_in_this_method": false}, "notes_on_the_results": {"notes": ["No conductivity was calculated, since the Boltzmann equation needs every phonon to be real.", "There are imaginary modes at 1 of the 4 wavevectors that were calculated. The lowest calculated mode is 28i cm⁻¹ at q = (0, 0, 3/2). It has 42% of its kinetic energy on O, 24% on Ba, 17% on Rh and 17% on Ru, and moves the atoms mostly perpendicular to c. O moves furthest. So in r²SCAN the crystal would distort at 0 K, but that functional can invent such a mode in a magnetic metal. In our test it gave a stable ferromagnet (hcp Co) a mode of about 250i cm⁻¹ in two codes, where PBEsol has a real one at 266 cm⁻¹.", "The remaining notes are on the crystal's structure and ground state.", "The magnetic order is undecided, since the lowest states are too close to rank with confidence.", "The Ru ions lie on a symmetry axis and, by a rough count from the net moment, may have their d level partly filled, and no run started from a Jahn–Teller distortion that alternates from ion to ion. So r²SCAN could have missed a gap that needs such a distortion, or an order of the orbitals or charges.", "Without a U, the gap in r²SCAN of a compound with moments on an open d shell can be several times too narrow.", "The ground state leaves out spin–orbit coupling, which is strong on Ru, and can change or remove the moments, and with them the order and any gap."]}, "run_times": {"this_property": ["Our DFT code, r²SCAN single point (15 atoms, 200 k-points, spin-polarised): 53 s on 4 vCPUs (AMD EPYC).", "Our DFT code, r²SCAN single point, 104 runs (spin-polarised): from 21 s (15 atoms, 200 k-points) to 5.0 min (30 atoms, 392 k-points) on 16 vCPUs (AMD EPYC), summing to 2.3 h.", "phonopy, phonon spectrum and thermal properties from given force constants (15 atoms): 2 s on 4 vCPUs (AMD EPYC).", "phonopy, phonon density of states from given force constants (15 atoms): 2 s on 4 vCPUs (AMD EPYC).", "Together these used 37 vCPU-hours."]}}